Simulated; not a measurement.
{"series": "Thermal ALD from Ru(acac)3 and O2", "what_changes": "the film or its face", "about": "These values are gathered from the members' own records, and the series may have further members that aren't given here. A pair of members is compared in the methods that have both. The methods disagree on it if two put it in opposite orders, each by more than any stated margin, and it's otherwise too close to tell if one is within that margin. Signs are counted likewise. A percentage is null where the mean size is within the margin. Agreement between methods doesn't show that they're right.", "quantities": [{"quantity": "the lowest temperature at which the film grows, limited or not, in K", "methods_and_checks": ["Our own mean-field simulations of thermal ALD on one face of the film, every 25 °C from 50 to 650 °C, with rate constants from plane-wave DFT: rev-vdW-DF2's structures and vibrations, and each functional's single points. Doses are 10 Pa of the precursor for 2 s and 100 Pa of each co-reactant for 10 s. optB88-vdW is close kin to rev-vdW-DF2, and RPBE has no dispersion, which can give a molecule a false barrier to landing. The model has only the film's own surface and buries free carbon only where a quantity says so, so it can miss the decomposition that ends a real window. It assumes that by-products never return, so that an uphill cycle can run, that a dose of Si or B limits itself, and that just one layer of a compound film can react in a cycle, and mixes freely. It also assumes that H and a co-reactant's own species don't crowd the precursor's, though in DFT's layers they do. Many windows rest on that, so a note gives rev-vdW-DF2's value with shared crowding where it differs. Each cycle has its own list of steps, whose choice can change a carbon-bearing precursor's growth hundreds of times, and decide whether there is any. A full layer can jam, since a step's products need their whole size in it, which can give a false lack of growth. Growth can be very sensitive to those sizes: making one residue 7% smaller cut one cycle's a hundredfold, and giving fragments that differ only in H their own sizes, in place of one, moved some onsets by over 200 K, in several functionals alike. Growth counts as the film's where it's near its composition, the precursor doesn't go on depositing with its residues, and no one foreign solid stays favoured, with over one atom a nm² of its foreign elements on the face, through all the doses (in unlimited growth, the precursor's) of the last cycle, or of most of the last ones where they swing. One usually is after some dose, so a real film may be impure. Growth doesn't count as self-limited where a longer dose of the precursor, or of a co-reactant with Al or Zn, was found to raise the deposit steeply, to several layers. All four functionals put every checked deposition from a halide, a carbonyl or RuO4 too far uphill, by about half of its enthalpy's mean size, so a lack of growth, or etching, may be false even where they agree. This model missed our pass mark against published processes (70% of each outcome right, and temperatures within 50 K, better than guessing their median and 75% in order). So did an earlier version, whose cases guided its changes. It ran at its own doses, on flat faces, and is fitted to no case, but wasn't built blind to any. Growth counted, self-limited or not, at any temperature that the paper tried, unless one foreign solid stayed favoured. The figures are rev-vdW-DF2's. Its new cases are too few for a pass. Of 6 processes that grew the metal, it grew it in 3, but all of those are just old cases with one more dose. In 6 that grew an oxide or a nitride, it grew no metal, but nothing else either. For 7 precursors, its temperatures of decomposition were a mean 219 K from the published ones (42% of the absolute temperature; +162 K with its sign), or 120 K (23%; +40 K) if their carbon can become graphite, against 85 K for guessing their median. Many of the published ones are only upper bounds, and one is disputed. On the old cases, which are no test of the changes, it grew the metal in 19 of the 24 that did (RPBE in 4, and rev-vdW-DF2 in 2 if every adsorbate crowds every other), and wrongly in 3 of the 11 that didn't. It was off by 78 K (16%; +58 K) in 18 lowest reported temperatures of growth, against 47 K for guessing, and by 267 K (50%; +255 K) in 8 of decomposition, or 126 K (24%; +37 K) with graphite, against 86 K. Temperatures outside 50 to 650 °C count as those ends, and without graphite 9 of the 15 precursors didn't decompose below 650 °C. Most of the processes that grew the metal burn the ligands of Ru, Rh or Ir, and none confirms the model's growth from a chloride, or of a silicide or an aluminide. The model also missed our pass mark on published processes for Co, Cu, Ni, Pt, W and four nitrides, with no silicide or aluminide among them. They were listed beforehand, but the model was then changed after runs on closely related cycles, and a few weren't calculated. In rev-vdW-DF2 it grew the metal in 13 of 15 that did (7 if every adsorbate crowds every other, and 4 in RPBE), though two of those were only a Cu precursor's own decomposition. The count stayed at 13 until more of nitrogen's steps were added, which made it 14, but that came after these results had been seen, so the gain is no test. It grew the metal in just 2 of 12 more that had been set aside as poorer tests. It grew a conducting nitride in 2 of 10 that did, and only from 450 °C. Of 28 that gave an oxide, another nitride or nothing, it wrongly grew the conductor in 11 (4 with that crowding), and nothing in 14. With O₂ or O₃ as the only co-reactant, all 12 processes of Co, Cu, Ni and W really gave oxides, but it gave the metal in 7. It was off by a mean 122 K (23% of the absolute temperature; +89 K with its sign) in 11 lowest reported temperatures of growth, most of all on the nitrides, against 79 K for guessing their median. In 11 temperatures of decomposition, many only bounds and none on Cu or Ni, it was off by 264 K (51%; +264 K), or 135 K (26%; +84 K) with graphite, against 66 K. Those figures count as 650 °C the 2 that didn't grow below that, and the 7 that didn't decompose (1 with graphite)."], "members": [{"member": "Ru(0001)", "note": "None up to 923 K in RPBE. With shared crowding, none. The cycles already deposit from 423 K in rev-vdW-DF2 (solid RuO2), 448 K in r²SCAN+rVV10 (solid RuO2) and 448 K in optB88-vdW (solid RuO2), and only the favouring of that solid keeps this from counting. How much of it would form wasn't calculated. At 300 °C rev-vdW-DF2 favours solid C after Ru(acac)3, by 0.80 eV an atom; and RuO2 after O2, by 0.68 eV an atom. The model keeps such atoms on top, for another dose to remove, so a real film may be less pure, or that solid. The precursor's carbon has no sink in the model's main runs, so any that stays shuts the face, and limits the growth by assumption. A lack of deposition by the precursor alone, or a window's upper end, is therefore no sign that it's stable. In the other limit, if its carbon can also become graphite with no barrier, which may be too easy, the precursor alone first goes on depositing at 175 °C in rev-vdW-DF2. Only bare C atoms and chains become graphite, so any other fragments can jam the face, and delay that by over 100 K. RuO2 leaves as fast as its vapour pressure in the model allows at 500 °C in RPBE. That rate is an upper bound, and the pressure can be several powers of ten off, so any etching, onset or end of growth there is unsure. Up to 400 °C the film is etched as RuO4 in only some functionals (350 to 400 °C in RPBE), so that may be their error.", "rev-vdW-DF2": 448.0, "r²SCAN+rVV10": 473.0, "optB88-vdW": 473.0}, {"member": "Ru(10-11)", "note": "With shared crowding, none. The cycles already deposit from 423 K in optB88-vdW (solid RuO2), and only the favouring of that solid keeps this from counting. How much of it would form wasn't calculated. At 300 °C rev-vdW-DF2 favours solid C after Ru(acac)3, by 0.55 eV an atom; and RuO2 after O2, by 0.68 eV an atom. The model keeps such atoms on top, for another dose to remove, so a real film may be less pure, or that solid. As the precursor lands, a ligand already lets go of much of its hold on the metal, so its binding includes that, and its first barriers aren't those of the whole molecule. Whether a search finds such a form is partly chance, and can make similar precursors' binding differ by over 2 eV. The precursor's carbon has no sink in the model's main runs, so any that stays shuts the face, and limits the growth by assumption. A lack of deposition by the precursor alone, or a window's upper end, is therefore no sign that it's stable. In the other limit, if its carbon can also become graphite with no barrier, which may be too easy, the precursor alone first goes on depositing at 175 °C in rev-vdW-DF2. Only bare C atoms and chains become graphite, so any other fragments can jam the face, and delay that by over 100 K. RuO3 leaves as fast as its vapour pressure in the model allows at 625 to 650 °C in r²SCAN+rVV10. That rate is an upper bound, and the pressure can be several powers of ten off, so any etching, onset or end of growth there is unsure. Up to 400 °C the film is etched as RuO4 in only some functionals (350 to 400 °C in RPBE), so that may be their error. Near or below the simulated amounts of O*, DFT's layers rebuild the face or react, so their saturation is unsure, and a real face may go on reacting.", "rev-vdW-DF2": 448.0, "r²SCAN+rVV10": 473.0, "optB88-vdW": 448.0, "RPBE": 448.0}, {"member": "Ru(10-15)", "note": "With shared crowding, none. The cycles already deposit from 398 K in r²SCAN+rVV10 (solid RuO2), and only the favouring of that solid keeps this from counting. How much of it would form wasn't calculated. At 300 °C rev-vdW-DF2 favours solid C after Ru(acac)3, by 0.52 eV an atom; and RuO2 after O2, by 0.68 eV an atom. The model keeps such atoms on top, for another dose to remove, so a real film may be less pure, or that solid. In the model all sites are alike, and each fragment and top has the best place that was found, so on this face every site can act as the step's edge, and the terraces have no paths of their own. As the precursor lands, a ligand already lets go of much of its hold on the metal, so its binding includes that, and its first barriers aren't those of the whole molecule. Whether a search finds such a form is partly chance, and can make similar precursors' binding differ by over 2 eV. The precursor's carbon has no sink in the model's main runs, so any that stays shuts the face, and limits the growth by assumption. A lack of deposition by the precursor alone, or a window's upper end, is therefore no sign that it's stable. In the other limit, if its carbon can also become graphite with no barrier, which may be too easy, the precursor alone first goes on depositing at 250 °C in rev-vdW-DF2. Only bare C atoms and chains become graphite, so any other fragments can jam the face, and delay that by over 100 K. RuO2 or RuO3 leaves as fast as its vapour pressure in the model allows at 550 to 650 °C in rev-vdW-DF2; 600 to 650 °C in r²SCAN+rVV10; 525 to 650 °C in optB88-vdW; 400 to 575 °C in RPBE. That rate is an upper bound, and the pressure can be several powers of ten off, so any etching, onset or end of growth there is unsure. Up to 400 °C the film is etched as RuO4 in only some functionals (250 to 400 °C in RPBE), so that may be their error. Near or below the simulated amounts of O*, DFT's layers rebuild the face or react, so their saturation is unsure, and a real face may go on reacting.", "rev-vdW-DF2": 473.0, "r²SCAN+rVV10": 423.0, "optB88-vdW": 498.0, "RPBE": 448.0}], "agreement": {"margin": 25.0, "all methods but RPBE": {"on_each_member's_sign": {"agree": 3, "disagree": 0}, "on_each_pair's_order": {"agree": 0, "disagree": 1, "too_close_to_tell": 2}}, "all methods": {"on_each_member's_sign": {"agree": 3, "disagree": 0}, "on_each_pair's_order": {"agree": 0, "disagree": 1, "too_close_to_tell": 2}}, "r²SCAN+rVV10 against rev-vdW-DF2": {"on_each_member's_sign": {"agree": 3, "disagree": 0}, "on_each_pair's_order": {"agree": 0, "disagree": 0, "too_close_to_tell": 3}, "mean_difference": 0.0, "mean_absolute_difference_as_percent_of_the_mean_size": 7.3, "mean_absolute_difference_in_changes_between_members_as_percent_of_their_mean_size": null}, "optB88-vdW against rev-vdW-DF2": {"on_each_member's_sign": {"agree": 3, "disagree": 0}, "on_each_pair's_order": {"agree": 0, "disagree": 0, "too_close_to_tell": 3}, "mean_difference": 16.7, "mean_absolute_difference_as_percent_of_the_mean_size": 3.7, "mean_absolute_difference_in_changes_between_members_as_percent_of_their_mean_size": null}, "RPBE against rev-vdW-DF2": {"on_each_member's_sign": {"agree": 2, "disagree": 0}, "on_each_pair's_order": {"agree": 0, "disagree": 0, "too_close_to_tell": 1}, "mean_difference": -12.5, "mean_absolute_difference_as_percent_of_the_mean_size": 2.7, "mean_absolute_difference_in_changes_between_members_as_percent_of_their_mean_size": null}}}, {"quantity": "the lowest temperature at which one dose of the precursor by itself leaves a C atom a nm² in broken ligands, in K", "methods_and_checks": ["Our own mean-field simulations of thermal ALD on one face of the film, every 25 °C from 50 to 650 °C, with rate constants from plane-wave DFT: rev-vdW-DF2's structures and vibrations, and each functional's single points. Doses are 10 Pa of the precursor for 2 s and 100 Pa of each co-reactant for 10 s. optB88-vdW is close kin to rev-vdW-DF2, and RPBE has no dispersion, which can give a molecule a false barrier to landing. The model has only the film's own surface and buries free carbon only where a quantity says so, so it can miss the decomposition that ends a real window. It assumes that by-products never return, so that an uphill cycle can run, that a dose of Si or B limits itself, and that just one layer of a compound film can react in a cycle, and mixes freely. It also assumes that H and a co-reactant's own species don't crowd the precursor's, though in DFT's layers they do. Many windows rest on that, so a note gives rev-vdW-DF2's value with shared crowding where it differs. Each cycle has its own list of steps, whose choice can change a carbon-bearing precursor's growth hundreds of times, and decide whether there is any. A full layer can jam, since a step's products need their whole size in it, which can give a false lack of growth. Growth can be very sensitive to those sizes: making one residue 7% smaller cut one cycle's a hundredfold, and giving fragments that differ only in H their own sizes, in place of one, moved some onsets by over 200 K, in several functionals alike. Growth counts as the film's where it's near its composition, the precursor doesn't go on depositing with its residues, and no one foreign solid stays favoured, with over one atom a nm² of its foreign elements on the face, through all the doses (in unlimited growth, the precursor's) of the last cycle, or of most of the last ones where they swing. One usually is after some dose, so a real film may be impure. Growth doesn't count as self-limited where a longer dose of the precursor, or of a co-reactant with Al or Zn, was found to raise the deposit steeply, to several layers. All four functionals put every checked deposition from a halide, a carbonyl or RuO4 too far uphill, by about half of its enthalpy's mean size, so a lack of growth, or etching, may be false even where they agree. This model missed our pass mark against published processes (70% of each outcome right, and temperatures within 50 K, better than guessing their median and 75% in order). So did an earlier version, whose cases guided its changes. It ran at its own doses, on flat faces, and is fitted to no case, but wasn't built blind to any. Growth counted, self-limited or not, at any temperature that the paper tried, unless one foreign solid stayed favoured. The figures are rev-vdW-DF2's. Its new cases are too few for a pass. Of 6 processes that grew the metal, it grew it in 3, but all of those are just old cases with one more dose. In 6 that grew an oxide or a nitride, it grew no metal, but nothing else either. For 7 precursors, its temperatures of decomposition were a mean 219 K from the published ones (42% of the absolute temperature; +162 K with its sign), or 120 K (23%; +40 K) if their carbon can become graphite, against 85 K for guessing their median. Many of the published ones are only upper bounds, and one is disputed. On the old cases, which are no test of the changes, it grew the metal in 19 of the 24 that did (RPBE in 4, and rev-vdW-DF2 in 2 if every adsorbate crowds every other), and wrongly in 3 of the 11 that didn't. It was off by 78 K (16%; +58 K) in 18 lowest reported temperatures of growth, against 47 K for guessing, and by 267 K (50%; +255 K) in 8 of decomposition, or 126 K (24%; +37 K) with graphite, against 86 K. Temperatures outside 50 to 650 °C count as those ends, and without graphite 9 of the 15 precursors didn't decompose below 650 °C. Most of the processes that grew the metal burn the ligands of Ru, Rh or Ir, and none confirms the model's growth from a chloride, or of a silicide or an aluminide. The model also missed our pass mark on published processes for Co, Cu, Ni, Pt, W and four nitrides, with no silicide or aluminide among them. They were listed beforehand, but the model was then changed after runs on closely related cycles, and a few weren't calculated. In rev-vdW-DF2 it grew the metal in 13 of 15 that did (7 if every adsorbate crowds every other, and 4 in RPBE), though two of those were only a Cu precursor's own decomposition. The count stayed at 13 until more of nitrogen's steps were added, which made it 14, but that came after these results had been seen, so the gain is no test. It grew the metal in just 2 of 12 more that had been set aside as poorer tests. It grew a conducting nitride in 2 of 10 that did, and only from 450 °C. Of 28 that gave an oxide, another nitride or nothing, it wrongly grew the conductor in 11 (4 with that crowding), and nothing in 14. With O₂ or O₃ as the only co-reactant, all 12 processes of Co, Cu, Ni and W really gave oxides, but it gave the metal in 7. It was off by a mean 122 K (23% of the absolute temperature; +89 K with its sign) in 11 lowest reported temperatures of growth, most of all on the nitrides, against 79 K for guessing their median. In 11 temperatures of decomposition, many only bounds and none on Cu or Ni, it was off by 264 K (51%; +264 K), or 135 K (26%; +84 K) with graphite, against 66 K. Those figures count as 650 °C the 2 that didn't grow below that, and the 7 that didn't decompose (1 with graphite)."], "members": [{"member": "Ru(0001)", "note": "None up to 923 K in RPBE. Perhaps lower in rev-vdW-DF2, r²SCAN+rVV10 and optB88-vdW. The precursor's carbon has no sink in the model's main runs, so any that stays shuts the face, and limits the growth by assumption. A lack of deposition by the precursor alone, or a window's upper end, is therefore no sign that it's stable. In the other limit, if its carbon can also become graphite with no barrier, which may be too easy, the precursor alone first goes on depositing at 175 °C in rev-vdW-DF2. Only bare C atoms and chains become graphite, so any other fragments can jam the face, and delay that by over 100 K.", "rev-vdW-DF2": 323.0, "r²SCAN+rVV10": 323.0, "optB88-vdW": 323.0}, {"member": "Ru(10-11)", "note": "Perhaps lower in rev-vdW-DF2, r²SCAN+rVV10, optB88-vdW and RPBE. As the precursor lands, a ligand already lets go of much of its hold on the metal, so its binding includes that, and its first barriers aren't those of the whole molecule. Whether a search finds such a form is partly chance, and can make similar precursors' binding differ by over 2 eV. The precursor's carbon has no sink in the model's main runs, so any that stays shuts the face, and limits the growth by assumption. A lack of deposition by the precursor alone, or a window's upper end, is therefore no sign that it's stable. In the other limit, if its carbon can also become graphite with no barrier, which may be too easy, the precursor alone first goes on depositing at 175 °C in rev-vdW-DF2. Only bare C atoms and chains become graphite, so any other fragments can jam the face, and delay that by over 100 K. Near or below the simulated amounts of O*, DFT's layers rebuild the face or react, so their saturation is unsure, and a real face may go on reacting.", "rev-vdW-DF2": 323.0, "r²SCAN+rVV10": 323.0, "optB88-vdW": 323.0, "RPBE": 323.0}, {"member": "Ru(10-15)", "note": "Perhaps lower in rev-vdW-DF2, r²SCAN+rVV10, optB88-vdW and RPBE. In the model all sites are alike, and each fragment and top has the best place that was found, so on this face every site can act as the step's edge, and the terraces have no paths of their own. As the precursor lands, a ligand already lets go of much of its hold on the metal, so its binding includes that, and its first barriers aren't those of the whole molecule. Whether a search finds such a form is partly chance, and can make similar precursors' binding differ by over 2 eV. The precursor's carbon has no sink in the model's main runs, so any that stays shuts the face, and limits the growth by assumption. A lack of deposition by the precursor alone, or a window's upper end, is therefore no sign that it's stable. In the other limit, if its carbon can also become graphite with no barrier, which may be too easy, the precursor alone first goes on depositing at 250 °C in rev-vdW-DF2. Only bare C atoms and chains become graphite, so any other fragments can jam the face, and delay that by over 100 K. Near or below the simulated amounts of O*, DFT's layers rebuild the face or react, so their saturation is unsure, and a real face may go on reacting.", "rev-vdW-DF2": 323.0, "r²SCAN+rVV10": 323.0, "optB88-vdW": 323.0, "RPBE": 323.0}], "agreement": {"margin": 25.0, "all methods but RPBE": {"on_each_member's_sign": {"agree": 3, "disagree": 0}, "on_each_pair's_order": {"agree": 0, "disagree": 0, "too_close_to_tell": 3}}, "all methods": {"on_each_member's_sign": {"agree": 3, "disagree": 0}, "on_each_pair's_order": {"agree": 0, "disagree": 0, "too_close_to_tell": 3}}, "r²SCAN+rVV10 against rev-vdW-DF2": {"on_each_member's_sign": {"agree": 3, "disagree": 0}, "on_each_pair's_order": {"agree": 0, "disagree": 0, "too_close_to_tell": 3}, "mean_difference": 0.0, "mean_absolute_difference_as_percent_of_the_mean_size": 0.0, "mean_absolute_difference_in_changes_between_members_as_percent_of_their_mean_size": null}, "optB88-vdW against rev-vdW-DF2": {"on_each_member's_sign": {"agree": 3, "disagree": 0}, "on_each_pair's_order": {"agree": 0, "disagree": 0, "too_close_to_tell": 3}, "mean_difference": 0.0, "mean_absolute_difference_as_percent_of_the_mean_size": 0.0, "mean_absolute_difference_in_changes_between_members_as_percent_of_their_mean_size": null}, "RPBE against rev-vdW-DF2": {"on_each_member's_sign": {"agree": 2, "disagree": 0}, "on_each_pair's_order": {"agree": 0, "disagree": 0, "too_close_to_tell": 1}, "mean_difference": 0.0, "mean_absolute_difference_as_percent_of_the_mean_size": 0.0, "mean_absolute_difference_in_changes_between_members_as_percent_of_their_mean_size": null}}}, {"quantity": "the lowest temperature at which the precursor by itself goes on depositing if its carbon can also become graphite with no barrier, in K", "methods_and_checks": ["Our own mean-field simulations of thermal ALD on one face of the film, every 25 °C from 50 to 650 °C, with rate constants from plane-wave DFT: rev-vdW-DF2's structures and vibrations, and each functional's single points. Doses are 10 Pa of the precursor for 2 s and 100 Pa of each co-reactant for 10 s. optB88-vdW is close kin to rev-vdW-DF2, and RPBE has no dispersion, which can give a molecule a false barrier to landing. The model has only the film's own surface and buries free carbon only where a quantity says so, so it can miss the decomposition that ends a real window. It assumes that by-products never return, so that an uphill cycle can run, that a dose of Si or B limits itself, and that just one layer of a compound film can react in a cycle, and mixes freely. It also assumes that H and a co-reactant's own species don't crowd the precursor's, though in DFT's layers they do. Many windows rest on that, so a note gives rev-vdW-DF2's value with shared crowding where it differs. Each cycle has its own list of steps, whose choice can change a carbon-bearing precursor's growth hundreds of times, and decide whether there is any. A full layer can jam, since a step's products need their whole size in it, which can give a false lack of growth. Growth can be very sensitive to those sizes: making one residue 7% smaller cut one cycle's a hundredfold, and giving fragments that differ only in H their own sizes, in place of one, moved some onsets by over 200 K, in several functionals alike. Growth counts as the film's where it's near its composition, the precursor doesn't go on depositing with its residues, and no one foreign solid stays favoured, with over one atom a nm² of its foreign elements on the face, through all the doses (in unlimited growth, the precursor's) of the last cycle, or of most of the last ones where they swing. One usually is after some dose, so a real film may be impure. Growth doesn't count as self-limited where a longer dose of the precursor, or of a co-reactant with Al or Zn, was found to raise the deposit steeply, to several layers. All four functionals put every checked deposition from a halide, a carbonyl or RuO4 too far uphill, by about half of its enthalpy's mean size, so a lack of growth, or etching, may be false even where they agree. This model missed our pass mark against published processes (70% of each outcome right, and temperatures within 50 K, better than guessing their median and 75% in order). So did an earlier version, whose cases guided its changes. It ran at its own doses, on flat faces, and is fitted to no case, but wasn't built blind to any. Growth counted, self-limited or not, at any temperature that the paper tried, unless one foreign solid stayed favoured. The figures are rev-vdW-DF2's. Its new cases are too few for a pass. Of 6 processes that grew the metal, it grew it in 3, but all of those are just old cases with one more dose. In 6 that grew an oxide or a nitride, it grew no metal, but nothing else either. For 7 precursors, its temperatures of decomposition were a mean 219 K from the published ones (42% of the absolute temperature; +162 K with its sign), or 120 K (23%; +40 K) if their carbon can become graphite, against 85 K for guessing their median. Many of the published ones are only upper bounds, and one is disputed. On the old cases, which are no test of the changes, it grew the metal in 19 of the 24 that did (RPBE in 4, and rev-vdW-DF2 in 2 if every adsorbate crowds every other), and wrongly in 3 of the 11 that didn't. It was off by 78 K (16%; +58 K) in 18 lowest reported temperatures of growth, against 47 K for guessing, and by 267 K (50%; +255 K) in 8 of decomposition, or 126 K (24%; +37 K) with graphite, against 86 K. Temperatures outside 50 to 650 °C count as those ends, and without graphite 9 of the 15 precursors didn't decompose below 650 °C. Most of the processes that grew the metal burn the ligands of Ru, Rh or Ir, and none confirms the model's growth from a chloride, or of a silicide or an aluminide. The model also missed our pass mark on published processes for Co, Cu, Ni, Pt, W and four nitrides, with no silicide or aluminide among them. They were listed beforehand, but the model was then changed after runs on closely related cycles, and a few weren't calculated. In rev-vdW-DF2 it grew the metal in 13 of 15 that did (7 if every adsorbate crowds every other, and 4 in RPBE), though two of those were only a Cu precursor's own decomposition. The count stayed at 13 until more of nitrogen's steps were added, which made it 14, but that came after these results had been seen, so the gain is no test. It grew the metal in just 2 of 12 more that had been set aside as poorer tests. It grew a conducting nitride in 2 of 10 that did, and only from 450 °C. Of 28 that gave an oxide, another nitride or nothing, it wrongly grew the conductor in 11 (4 with that crowding), and nothing in 14. With O₂ or O₃ as the only co-reactant, all 12 processes of Co, Cu, Ni and W really gave oxides, but it gave the metal in 7. It was off by a mean 122 K (23% of the absolute temperature; +89 K with its sign) in 11 lowest reported temperatures of growth, most of all on the nitrides, against 79 K for guessing their median. In 11 temperatures of decomposition, many only bounds and none on Cu or Ni, it was off by 264 K (51%; +264 K), or 135 K (26%; +84 K) with graphite, against 66 K. Those figures count as 650 °C the 2 that didn't grow below that, and the 7 that didn't decompose (1 with graphite)."], "members": [{"member": "Ru(0001)", "note": "No temperature can be given in RPBE. The precursor's carbon has no sink in the model's main runs, so any that stays shuts the face, and limits the growth by assumption. A lack of deposition by the precursor alone, or a window's upper end, is therefore no sign that it's stable. In the other limit, if its carbon can also become graphite with no barrier, which may be too easy, the precursor alone first goes on depositing at 175 °C in rev-vdW-DF2. Only bare C atoms and chains become graphite, so any other fragments can jam the face, and delay that by over 100 K.", "rev-vdW-DF2": 448.0, "r²SCAN+rVV10": 498.0, "optB88-vdW": 448.0}, {"member": "Ru(10-11)", "note": "No temperature can be given in RPBE. As the precursor lands, a ligand already lets go of much of its hold on the metal, so its binding includes that, and its first barriers aren't those of the whole molecule. Whether a search finds such a form is partly chance, and can make similar precursors' binding differ by over 2 eV. The precursor's carbon has no sink in the model's main runs, so any that stays shuts the face, and limits the growth by assumption. A lack of deposition by the precursor alone, or a window's upper end, is therefore no sign that it's stable. In the other limit, if its carbon can also become graphite with no barrier, which may be too easy, the precursor alone first goes on depositing at 175 °C in rev-vdW-DF2. Only bare C atoms and chains become graphite, so any other fragments can jam the face, and delay that by over 100 K. Near or below the simulated amounts of O*, DFT's layers rebuild the face or react, so their saturation is unsure, and a real face may go on reacting.", "rev-vdW-DF2": 448.0, "r²SCAN+rVV10": 473.0, "optB88-vdW": 448.0}, {"member": "Ru(10-15)", "note": "No temperature can be given in RPBE. With shared crowding, 548 K. In the model all sites are alike, and each fragment and top has the best place that was found, so on this face every site can act as the step's edge, and the terraces have no paths of their own. As the precursor lands, a ligand already lets go of much of its hold on the metal, so its binding includes that, and its first barriers aren't those of the whole molecule. Whether a search finds such a form is partly chance, and can make similar precursors' binding differ by over 2 eV. The precursor's carbon has no sink in the model's main runs, so any that stays shuts the face, and limits the growth by assumption. A lack of deposition by the precursor alone, or a window's upper end, is therefore no sign that it's stable. In the other limit, if its carbon can also become graphite with no barrier, which may be too easy, the precursor alone first goes on depositing at 250 °C in rev-vdW-DF2. Only bare C atoms and chains become graphite, so any other fragments can jam the face, and delay that by over 100 K. Near or below the simulated amounts of O*, DFT's layers rebuild the face or react, so their saturation is unsure, and a real face may go on reacting.", "rev-vdW-DF2": 523.0, "r²SCAN+rVV10": 548.0, "optB88-vdW": 523.0}], "agreement": {"margin": 25.0, "all methods": {"on_each_member's_sign": {"agree": 3, "disagree": 0}, "on_each_pair's_order": {"agree": 2, "disagree": 0, "too_close_to_tell": 1}}, "r²SCAN+rVV10 against rev-vdW-DF2": {"on_each_member's_sign": {"agree": 3, "disagree": 0}, "on_each_pair's_order": {"agree": 2, "disagree": 0, "too_close_to_tell": 1}, "mean_difference": 33.3, "mean_absolute_difference_as_percent_of_the_mean_size": 7.0, "mean_absolute_difference_in_changes_between_members_as_percent_of_their_mean_size": 33.3}, "optB88-vdW against rev-vdW-DF2": {"on_each_member's_sign": {"agree": 3, "disagree": 0}, "on_each_pair's_order": {"agree": 2, "disagree": 0, "too_close_to_tell": 1}, "mean_difference": 0.0, "mean_absolute_difference_as_percent_of_the_mean_size": 0.0, "mean_absolute_difference_in_changes_between_members_as_percent_of_their_mean_size": 0.0}}}, {"quantity": "the width of the film's window of self-limited growth up to 400 °C, in K (25 for each temperature in it)", "methods_and_checks": ["Our own mean-field simulations of thermal ALD on one face of the film, every 25 °C from 50 to 650 °C, with rate constants from plane-wave DFT: rev-vdW-DF2's structures and vibrations, and each functional's single points. Doses are 10 Pa of the precursor for 2 s and 100 Pa of each co-reactant for 10 s. optB88-vdW is close kin to rev-vdW-DF2, and RPBE has no dispersion, which can give a molecule a false barrier to landing. The model has only the film's own surface and buries free carbon only where a quantity says so, so it can miss the decomposition that ends a real window. It assumes that by-products never return, so that an uphill cycle can run, that a dose of Si or B limits itself, and that just one layer of a compound film can react in a cycle, and mixes freely. It also assumes that H and a co-reactant's own species don't crowd the precursor's, though in DFT's layers they do. Many windows rest on that, so a note gives rev-vdW-DF2's value with shared crowding where it differs. Each cycle has its own list of steps, whose choice can change a carbon-bearing precursor's growth hundreds of times, and decide whether there is any. A full layer can jam, since a step's products need their whole size in it, which can give a false lack of growth. Growth can be very sensitive to those sizes: making one residue 7% smaller cut one cycle's a hundredfold, and giving fragments that differ only in H their own sizes, in place of one, moved some onsets by over 200 K, in several functionals alike. Growth counts as the film's where it's near its composition, the precursor doesn't go on depositing with its residues, and no one foreign solid stays favoured, with over one atom a nm² of its foreign elements on the face, through all the doses (in unlimited growth, the precursor's) of the last cycle, or of most of the last ones where they swing. One usually is after some dose, so a real film may be impure. Growth doesn't count as self-limited where a longer dose of the precursor, or of a co-reactant with Al or Zn, was found to raise the deposit steeply, to several layers. All four functionals put every checked deposition from a halide, a carbonyl or RuO4 too far uphill, by about half of its enthalpy's mean size, so a lack of growth, or etching, may be false even where they agree. This model missed our pass mark against published processes (70% of each outcome right, and temperatures within 50 K, better than guessing their median and 75% in order). So did an earlier version, whose cases guided its changes. It ran at its own doses, on flat faces, and is fitted to no case, but wasn't built blind to any. Growth counted, self-limited or not, at any temperature that the paper tried, unless one foreign solid stayed favoured. The figures are rev-vdW-DF2's. Its new cases are too few for a pass. Of 6 processes that grew the metal, it grew it in 3, but all of those are just old cases with one more dose. In 6 that grew an oxide or a nitride, it grew no metal, but nothing else either. For 7 precursors, its temperatures of decomposition were a mean 219 K from the published ones (42% of the absolute temperature; +162 K with its sign), or 120 K (23%; +40 K) if their carbon can become graphite, against 85 K for guessing their median. Many of the published ones are only upper bounds, and one is disputed. On the old cases, which are no test of the changes, it grew the metal in 19 of the 24 that did (RPBE in 4, and rev-vdW-DF2 in 2 if every adsorbate crowds every other), and wrongly in 3 of the 11 that didn't. It was off by 78 K (16%; +58 K) in 18 lowest reported temperatures of growth, against 47 K for guessing, and by 267 K (50%; +255 K) in 8 of decomposition, or 126 K (24%; +37 K) with graphite, against 86 K. Temperatures outside 50 to 650 °C count as those ends, and without graphite 9 of the 15 precursors didn't decompose below 650 °C. Most of the processes that grew the metal burn the ligands of Ru, Rh or Ir, and none confirms the model's growth from a chloride, or of a silicide or an aluminide. The model also missed our pass mark on published processes for Co, Cu, Ni, Pt, W and four nitrides, with no silicide or aluminide among them. They were listed beforehand, but the model was then changed after runs on closely related cycles, and a few weren't calculated. In rev-vdW-DF2 it grew the metal in 13 of 15 that did (7 if every adsorbate crowds every other, and 4 in RPBE), though two of those were only a Cu precursor's own decomposition. The count stayed at 13 until more of nitrogen's steps were added, which made it 14, but that came after these results had been seen, so the gain is no test. It grew the metal in just 2 of 12 more that had been set aside as poorer tests. It grew a conducting nitride in 2 of 10 that did, and only from 450 °C. Of 28 that gave an oxide, another nitride or nothing, it wrongly grew the conductor in 11 (4 with that crowding), and nothing in 14. With O₂ or O₃ as the only co-reactant, all 12 processes of Co, Cu, Ni and W really gave oxides, but it gave the metal in 7. It was off by a mean 122 K (23% of the absolute temperature; +89 K with its sign) in 11 lowest reported temperatures of growth, most of all on the nitrides, against 79 K for guessing their median. In 11 temperatures of decomposition, many only bounds and none on Cu or Ni, it was off by 264 K (51%; +264 K), or 135 K (26%; +84 K) with graphite, against 66 K. Those figures count as 650 °C the 2 that didn't grow below that, and the 7 that didn't decompose (1 with graphite)."], "members": [{"member": "Ru(0001)", "note": "With shared crowding, 0 K. The precursor's own deposition leaves 25 K of rev-vdW-DF2's window if its carbon can also become graphite with no barrier. At 300 °C rev-vdW-DF2 favours solid C after Ru(acac)3, by 0.80 eV an atom; and RuO2 after O2, by 0.68 eV an atom. The model keeps such atoms on top, for another dose to remove, so a real film may be less pure, or that solid. The precursor's carbon has no sink in the model's main runs, so any that stays shuts the face, and limits the growth by assumption. A lack of deposition by the precursor alone, or a window's upper end, is therefore no sign that it's stable. In the other limit, if its carbon can also become graphite with no barrier, which may be too easy, the precursor alone first goes on depositing at 175 °C in rev-vdW-DF2. Only bare C atoms and chains become graphite, so any other fragments can jam the face, and delay that by over 100 K. RuO2 leaves as fast as its vapour pressure in the model allows at 500 °C in RPBE. That rate is an upper bound, and the pressure can be several powers of ten off, so any etching, onset or end of growth there is unsure. Up to 400 °C the film is etched as RuO4 in only some functionals (350 to 400 °C in RPBE), so that may be their error.", "rev-vdW-DF2": 250.0, "r²SCAN+rVV10": 225.0, "optB88-vdW": 225.0, "RPBE": 0.0}, {"member": "Ru(10-11)", "note": "With shared crowding, 0 K. The precursor's own deposition leaves 0 K of rev-vdW-DF2's window if its carbon can also become graphite with no barrier. At 300 °C rev-vdW-DF2 favours solid C after Ru(acac)3, by 0.55 eV an atom; and RuO2 after O2, by 0.68 eV an atom. The model keeps such atoms on top, for another dose to remove, so a real film may be less pure, or that solid. As the precursor lands, a ligand already lets go of much of its hold on the metal, so its binding includes that, and its first barriers aren't those of the whole molecule. Whether a search finds such a form is partly chance, and can make similar precursors' binding differ by over 2 eV. The precursor's carbon has no sink in the model's main runs, so any that stays shuts the face, and limits the growth by assumption. A lack of deposition by the precursor alone, or a window's upper end, is therefore no sign that it's stable. In the other limit, if its carbon can also become graphite with no barrier, which may be too easy, the precursor alone first goes on depositing at 175 °C in rev-vdW-DF2. Only bare C atoms and chains become graphite, so any other fragments can jam the face, and delay that by over 100 K. RuO3 leaves as fast as its vapour pressure in the model allows at 625 to 650 °C in r²SCAN+rVV10. That rate is an upper bound, and the pressure can be several powers of ten off, so any etching, onset or end of growth there is unsure. Up to 400 °C the film is etched as RuO4 in only some functionals (350 to 400 °C in RPBE), so that may be their error. Near or below the simulated amounts of O*, DFT's layers rebuild the face or react, so their saturation is unsure, and a real face may go on reacting.", "rev-vdW-DF2": 250.0, "r²SCAN+rVV10": 225.0, "optB88-vdW": 250.0, "RPBE": 50.0}, {"member": "Ru(10-15)", "note": "With shared crowding, 0 K. The precursor's own deposition leaves 75 K of rev-vdW-DF2's window if its carbon can also become graphite with no barrier. At 300 °C rev-vdW-DF2 favours solid C after Ru(acac)3, by 0.52 eV an atom; and RuO2 after O2, by 0.68 eV an atom. The model keeps such atoms on top, for another dose to remove, so a real film may be less pure, or that solid. In the model all sites are alike, and each fragment and top has the best place that was found, so on this face every site can act as the step's edge, and the terraces have no paths of their own. As the precursor lands, a ligand already lets go of much of its hold on the metal, so its binding includes that, and its first barriers aren't those of the whole molecule. Whether a search finds such a form is partly chance, and can make similar precursors' binding differ by over 2 eV. The precursor's carbon has no sink in the model's main runs, so any that stays shuts the face, and limits the growth by assumption. A lack of deposition by the precursor alone, or a window's upper end, is therefore no sign that it's stable. In the other limit, if its carbon can also become graphite with no barrier, which may be too easy, the precursor alone first goes on depositing at 250 °C in rev-vdW-DF2. Only bare C atoms and chains become graphite, so any other fragments can jam the face, and delay that by over 100 K. RuO2 or RuO3 leaves as fast as its vapour pressure in the model allows at 550 to 650 °C in rev-vdW-DF2; 600 to 650 °C in r²SCAN+rVV10; 525 to 650 °C in optB88-vdW; 400 to 575 °C in RPBE. That rate is an upper bound, and the pressure can be several powers of ten off, so any etching, onset or end of growth there is unsure. Up to 400 °C the film is etched as RuO4 in only some functionals (250 to 400 °C in RPBE), so that may be their error. Near or below the simulated amounts of O*, DFT's layers rebuild the face or react, so their saturation is unsure, and a real face may go on reacting.", "rev-vdW-DF2": 225.0, "r²SCAN+rVV10": 275.0, "optB88-vdW": 200.0, "RPBE": 75.0}], "agreement": {"margin": 25.0, "all methods but RPBE": {"on_each_member's_sign": {"agree": 3, "disagree": 0}, "on_each_pair's_order": {"agree": 0, "disagree": 1, "too_close_to_tell": 2}}, "all methods": {"on_each_member's_sign": {"agree": 2, "disagree": 0, "too_close_to_tell": 1}, "on_each_pair's_order": {"agree": 0, "disagree": 1, "too_close_to_tell": 2}}, "r²SCAN+rVV10 against rev-vdW-DF2": {"on_each_member's_sign": {"agree": 3, "disagree": 0}, "on_each_pair's_order": {"agree": 0, "disagree": 0, "too_close_to_tell": 3}, "mean_difference": 0.0, "mean_absolute_difference_as_percent_of_the_mean_size": 13.8, "mean_absolute_difference_in_changes_between_members_as_percent_of_their_mean_size": null}, "optB88-vdW against rev-vdW-DF2": {"on_each_member's_sign": {"agree": 3, "disagree": 0}, "on_each_pair's_order": {"agree": 0, "disagree": 0, "too_close_to_tell": 3}, "mean_difference": -16.7, "mean_absolute_difference_as_percent_of_the_mean_size": 6.9, "mean_absolute_difference_in_changes_between_members_as_percent_of_their_mean_size": null}, "RPBE against rev-vdW-DF2": {"on_each_member's_sign": {"agree": 2, "disagree": 0, "too_close_to_tell": 1}, "on_each_pair's_order": {"agree": 0, "disagree": 0, "too_close_to_tell": 3}, "mean_difference": -200.0, "mean_absolute_difference_as_percent_of_the_mean_size": 82.8, "mean_absolute_difference_in_changes_between_members_as_percent_of_their_mean_size": null}}}]}